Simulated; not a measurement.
{"property": "nucleation of a metal on a surface: a small cluster, flat against heaped", "metal": "Co", "atoms": 4, "substrate": "bare Si(100), with buckled dimers (p(2×2))", "series": ["Co clusters on bare Si(100), with buckled dimers (p(2×2)), by the number of atoms", "Clusters of 4 atoms on bare Si(100), with buckled dimers (p(2×2)), by the metal", "Clusters of 4 Co atoms, by the substrate"], "slab": "The slab was cut from the bulk crystal, with 7 atomic layers and an H-capped back. The lowest 2 layers and their H are held. Its cell has 72 atoms. The p(2×2) buckling stands in for the real face's closely related c(4×2).", "method": "Plane-wave PAW DFT, with a dipole correction, a 2×2 k-mesh shifted off Γ and 0.03 eV of Gaussian smearing, from which the energies are extrapolated to none. r²SCAN+rVV10 (cutoff 510 eV) chose the structures. PBEsol (510 eV) and rev-vdW-DF2 (510 eV) relaxed those again wherever they give a value, with no wider search. All are on r²SCAN+rVV10's lattice. HSE06+D3(BJ) (510 eV) gives single points on r²SCAN+rVV10's structures. In the DFT code each final energy had a search for lower electronic states with collinear spins, which doesn't try every magnetic order. There is no spin–orbit, zero-point or thermal term, and no vibrations were calculated. The free atom is in each method's lowest state, which needn't be the real atom's.", "search": "The learned potentials PET-MAD-S v1.6.0 and PET-OMat-S v1.0.0 (with D3) and a third one relaxed 582 random, grown and altered starts, some of them as deep as the lone adatom, and any that split or came within 4.3 Å of its periodic image was dropped. r²SCAN+rVV10 at 450 eV on a 1×1 k-mesh shifted off Γ began to relax 47 of their low structures, and went on with 18, of which 10 had the full settings. A potential also chose some of the relaxations' steps, but every structure here ends on DFT's own forces (at most 0.06 eV/Å, or 0.08 in the other relaxed methods). The lone adatom was relaxed from a structure that another search had found.", "definitions": "A cluster is heaped if an atom sits on top of others, or stands over 1.2 Å above one and clearly further from the slab, so an upright one counts. Any other is called flat, and can be tilted, puckered or even three-dimensional. Either may be a saddle. One under which a bond of the slab has parted counts apart, as reacted. Reactions, alloying and defects weren't searched for. But for their difference, the energies are of the lower of flat and heaped, and a positive binding is a gain.", "known_errors": "This method missed our own marks against measurements. In r²SCAN+rVV10, dimers' binding on metals had a median error of 47% (0.09 eV; always guessing the measured median gives 34%), too strong in 6 of 14, with the right sign in 10 of 11 changes over 0.1 eV. Lone atoms' binding, nearly all on metals, had a median error of 26% (0.53 eV; always guessing the measured median gives 15%), too strong in 21 of 26, with the right sign in 48 of 62 changes over 0.1 eV. Whether the flat cluster of six is the lower gave the observed wetting in 50 of 59 pairs, and wrongly said 'wets' in 9 and 'does not wet' in 0, while guessing that metals alone are wetted gets 50. No nitride, silica or passivated face was among these. A search of twice the effort from another seed, on 25 random pairs of this sort, ended over 0.1 eV lower for 8 of 129 structures and as much higher for 1 (by at most 1.2 eV, or 11% of that one's binding against free atoms). It found 6 forms that the first hadn't, and missed 3. With a denser mesh (and a metal one layer thicker) or a wider sheet, the binding per atom of 12 clusters of four against free atoms moved by at most 0.09 eV (2%). Heaped less flat moved by at most 0.11 eV (10% of its mean size), but for one case whose new search missed the lowest heap, by 2.0 eV.", "doubts": ["Some of these results are doubtful; see the notes after them."], "note": "Its flat form's atoms differ in height by 2.5 Å, so that form isn't a level layer.", "energies_eV": {"heaped less flat, for the whole cluster (positive if flat is lower)": {"r²SCAN+rVV10": 1.1}, "binding per atom, against lone adatoms": {"r²SCAN+rVV10": -0.84, "PBEsol": -0.61, "rev-vdW-DF2": -0.62}, "binding of the last atom, against a lone adatom": {"r²SCAN+rVV10": -1.02, "PBEsol": -0.73, "rev-vdW-DF2": -0.8}, "energy per atom over the bulk metal": {"r²SCAN+rVV10": 0.44, "PBEsol": -0.15, "rev-vdW-DF2": 0.26}, "binding per atom, against free atoms": {"r²SCAN+rVV10": 4.46, "PBEsol": 5.97, "rev-vdW-DF2": 4.91}, "binding against two clusters, of 2 and 2 atoms": {"r²SCAN+rVV10": 0.33, "rev-vdW-DF2": 1.11}}, "agreement_on_the_sign": {"binding per atom, against lone adatoms": "all 3 methods agree"}, "changes_of_form": ["In PBEsol the heaped cluster reacted with the surface.", "In rev-vdW-DF2 the heaped cluster became flat.", "The methods' values for the heaped cluster are of unlike magnetic states, whose atoms' moments sum to 5.6 μB in r²SCAN+rVV10, 0.0 μB in PBEsol, 1.9 μB in rev-vdW-DF2 and 6.3 μB in HSE06+D3(BJ)."], "reacted_over_the_lowest_intact_in_r²SCAN+rVV10_eV": -1.24, "structures_in_r²SCAN+rVV10": {"surface_cell_ang": [[10.87, 0.0], [0.0, 10.87]], "flat": {"shape": "three-dimensional", "raised_atoms": 0, "distances_between_neighbours_ang": [2.57, 2.64, 2.82], "each_atom's_nearest_in_the_slab_ang": ["Si 2.27, Si 2.33, Si 2.34, Si 2.37, Si 2.46, Si 2.46", "Si 2.29, Si 2.36, Si 2.42, Si 2.43, Si 2.45, Si 2.47", "Si 2.28, Si 2.35, Si 2.36, Si 2.38, Si 2.47, Si 2.56", "Si 2.27, Si 2.28, Si 2.28, Si 2.30, Si 2.48, Si 2.49"], "heights_over_the_clean_slab's_highest_atom_but_H_ang": [-1.92, -2.98, -4.39, -3.17], "largest_move_of_a_slab_atom_but_H_ang": 1.06, "atoms'_Hirshfeld_moments_muB": [0.1, 0.7, 0.7, 0.0], "moment_of_the_cell_muB": 2.0, "highest_filled_and_lowest_empty_level_on_the_mesh_from_the_vacuum_eV": [-4.87, -4.59], "binding_within_the_cluster_lifted_off_and_frozen_eV": 4.39, "binding_of_that_frozen_cluster_to_the_slab_eV": 13.44, "distance_to_its_periodic_image_ang": 6.8, "atoms_from_its_middle_ang": ["Co -0.09 2.07 1.20", "Co 1.88 0.82 0.13", "Co -0.14 -0.55 -1.28", "Co -1.65 -2.35 -0.05"], "nearest_slab_atoms_ang": ["Si -2.61 -0.69 -1.28", "Si 0.00 1.78 -1.05", "Si -1.21 -2.15 -2.49", "Si -2.39 -3.47 1.79", "Si -3.92 -2.30 0.15", "Si 3.04 -0.75 -1.07", "Si 0.28 -3.26 -0.93", "Si -1.47 0.35 0.45", "Si -2.35 2.25 1.79", "Si 2.90 1.81 2.02", "Si 1.81 3.27 0.42", "Si 1.61 0.62 -2.38", "Si 0.52 -0.22 1.86", "Si 4.31 0.65 0.43", "Si -0.79 3.14 3.30", "Si 0.98 1.47 3.36", "Si -1.48 -1.37 2.23", "Si -1.17 -4.78 0.29", "Si 0.07 4.54 1.63", "Si 0.13 -0.72 -3.81", "Si 1.65 -1.88 0.45"]}, "heaped": {"shape": "planar", "raised_atoms": 1, "distances_between_neighbours_ang": [2.36, 2.42, 2.43, 2.63], "each_atom's_nearest_in_the_slab_ang": ["Si 2.31, Si 2.32, Si 2.38, Si 2.38, Si 2.46, Si 2.55", "Si 2.27, Si 2.27, Si 2.39, Si 2.40, Si 2.41, Si 2.42", "Si 2.42, Si 2.46", "Si 2.26, Si 2.26, Si 2.36, Si 2.40, Si 2.40, Si 2.46"], "heights_over_the_clean_slab's_highest_atom_but_H_ang": [-1.85, -2.05, -0.06, -2.18], "largest_move_of_a_slab_atom_but_H_ang": 0.95, "bader_charge_e": -0.26, "atoms'_Hirshfeld_moments_muB": [1.2, 1.2, 2.1, 1.0], "moment_of_the_cell_muB": 6.0, "highest_filled_and_lowest_empty_level_on_the_mesh_from_the_vacuum_eV": [-5.04, -4.71], "binding_within_the_cluster_lifted_off_and_frozen_eV": 5.87, "binding_of_that_frozen_cluster_to_the_slab_eV": 10.85, "distance_to_its_periodic_image_ang": 8.1, "atoms_from_its_middle_ang": ["Co 2.05 -2.04 -0.31", "Co 0.19 -0.19 -0.51", "Co -0.71 0.71 1.47", "Co -1.53 1.52 -0.65"], "nearest_slab_atoms_ang": ["Si -3.52 0.72 0.07", "Si -0.72 3.51 0.08", "Si 2.24 0.58 0.08", "Si -0.58 -2.25 0.07", "Si 3.53 -0.69 -1.46", "Si 0.70 -3.52 -1.47", "Si -0.63 0.63 -2.64", "Si 2.86 -2.87 1.77", "Si 1.02 -1.03 1.59", "Si -2.05 -0.76 -1.17", "Si 0.76 2.04 -1.17", "Si -2.42 2.41 1.46", "Si 2.11 -2.10 -2.77", "Si 4.56 -2.16 0.17", "Si 2.14 -4.56 0.16", "Si -3.35 3.36 -2.76", "Si -4.76 2.04 -1.44", "Si -2.04 4.77 -1.44"]}, "reacted": {"shape": "three-dimensional", "distances_between_neighbours_ang": [2.57, 2.61, 2.77], "each_atom's_nearest_in_the_slab_ang": ["Si 2.23, Si 2.26, Si 2.38, Si 2.39, Si 2.39, Si 2.43", "Si 2.15, Si 2.20, Si 2.26, Si 2.28, Si 2.43", "Si 2.29, Si 2.30, Si 2.31, Si 2.37, Si 2.44, Si 2.62", "Si 2.30, Si 2.32, Si 2.41, Si 2.41, Si 2.43, Si 2.47"], "heights_over_the_clean_slab's_highest_atom_but_H_ang": [-2.05, -1.8, -2.7, -1.9], "slab_bonds_parted": {"Si–Si": 3}, "largest_move_of_a_slab_atom_but_H_ang": 1.06, "atoms'_Hirshfeld_moments_muB": [0.5, 0.9, -0.5, 0.3], "moment_of_the_cell_muB": 2.0, "highest_filled_and_lowest_empty_level_on_the_mesh_from_the_vacuum_eV": [-4.8, -4.57], "distance_to_its_periodic_image_ang": 6.6, "atoms_from_its_middle_ang": ["Co 2.48 0.84 0.06", "Co -0.01 1.60 0.31", "Co -1.91 -0.20 -0.59", "Co -0.56 -2.23 0.21"], "nearest_slab_atoms_ang": ["Si -0.86 -0.03 1.44", "Si 0.52 -0.28 -0.71", "Si 2.19 0.69 -2.14", "Si 3.94 2.47 -0.46", "Si -1.98 2.17 -0.64", "Si 1.27 1.33 2.19", "Si -0.49 -1.89 -2.06", "Si -3.34 0.85 -2.06", "Si -2.85 -1.75 0.84", "Si -2.21 -3.73 -0.42", "Si 4.75 0.54 0.75", "Si 1.89 3.07 0.67", "Si 0.65 -3.04 2.14", "Si 3.03 -0.29 2.14", "Si -0.32 -4.63 0.75", "Si -4.51 -0.59 -0.58", "Si 2.00 -1.80 0.59", "Si -1.33 -1.82 2.74", "Si -1.94 -0.57 -3.40", "Si -0.56 3.44 -2.04"]}}, "states_in_HSE06+D3(BJ)": {"flat": {"moment_of_the_cell_muB": 2.0, "highest_filled_and_lowest_empty_level_on_the_mesh_from_the_vacuum_eV": [-4.81, -4.16]}, "heaped": {"moment_of_the_cell_muB": 8.0, "highest_filled_and_lowest_empty_level_on_the_mesh_from_the_vacuum_eV": [-5.3, -4.44]}, "clean slab": {"band_edges_from_the_vacuum_on_a_2x2_mesh_through_Gamma_eV": [-5.52, -4.79]}, "D3's_part_of_heaped_less_flat_which_can_jump_with_coordination_eV": 0.18}, "lone_adatom": {"binding_against_the_free_atom_eV": {"r²SCAN+rVV10": 5.29, "PBEsol": 6.58, "rev-vdW-DF2": 5.53, "HSE06+D3(BJ)": 3.7}, "in_r²SCAN+rVV10": {"each_atom's_nearest_in_the_slab_ang": ["Si 2.25, Si 2.32, Si 2.41, Si 2.42, Si 2.45, Si 2.45"], "heights_over_the_clean_slab's_highest_atom_but_H_ang": [-1.94], "largest_move_of_a_slab_atom_but_H_ang": 0.95, "atoms'_Hirshfeld_moments_muB": [0.8], "moment_of_the_cell_muB": 1.0, "highest_filled_and_lowest_empty_level_on_the_mesh_from_the_vacuum_eV": [-5.26, -4.6]}}, "free_atom's_unpaired_electrons": {"r²SCAN+rVV10": 3.0, "PBEsol": 3.0, "rev-vdW-DF2": 3.0, "HSE06+D3(BJ)": 3.0}, "bulk_metal_cohesive_energy_eV": {"r²SCAN+rVV10": 4.89, "PBEsol": 5.82, "rev-vdW-DF2": 5.17}, "fcc_Co_over_the_hcp_that_is_the_reference_eV": {"r²SCAN+rVV10": -0.04, "PBEsol": 0.02, "rev-vdW-DF2": 0.02}, "clean_slab_in_r²SCAN+rVV10": {"band_edges_from_the_vacuum_on_a_2x2_mesh_through_Gamma_eV": [-5.36, -4.98]}, "other_runs": "Those of the lone adatom, the clean slab and the other references are in this pair's record of two atoms, and each smaller cluster's in its own.", "notes_on_the_results": {"doubts": ["Under the lone adatom, a slab atom over 4.5 Å away moved by 0.8 Å, so its energy may include a change of the surface itself.", "The lone adatom lies 1.9 Å below the slab's highest atom but H, and so in the surface or a hollow of it.", "An atom of the flat cluster of 3 lies 3.2 Å below the slab's highest atom but H, and so in the surface or a hollow of it.", "An atom of the heaped cluster of 3 lies 3.1 Å below the slab's highest atom but H, and so in the surface or a hollow of it.", "Under the flat cluster, a slab atom over 4.5 Å away moved by 0.9 Å, so its energy may include a change of the surface itself.", "An atom of the flat cluster lies 4.4 Å below the slab's highest atom but H, and so in the surface or a hollow of it.", "An atom of the heaped cluster lies 2.2 Å below the slab's highest atom but H, and so in the surface or a hollow of it.", "The cluster that the energies use lies wholly beneath the slab's top layer, so they say nothing of how the metal binds to this surface or wets it.", "The flat cluster lies down in the surface or beneath it, and the heaped one higher, so heaped less flat compares two places, and isn't a preference of shape.", "The lowest cluster of 2 lies at another depth than this size's, by over 1.5 Å. So a binding that counts from such a one includes a change of place, and can be large and of either sign.", "No energy in HSE06+D3(BJ) is given that would use r²SCAN+rVV10's flat cluster of 4. ", "With 2, 3 and 4 Co a reacted structure lies lower in r²SCAN+rVV10, so the intact ones that the energies use are only metastable.", "The program questioned the state or energy of the lone adatom in HSE06+D3(BJ) (dispersion_reference_change), the flat cluster in HSE06+D3(BJ) (dispersion_reference_change), the heaped cluster in HSE06+D3(BJ) (dispersion_reference_change) and the clean slab in HSE06+D3(BJ) (dispersion_reference_change)."]}, "run_times": ["relaxations with a learned potential, and not DFT, 5 runs (76 atoms): 1 to 27 s each on one shared H100.", "search for a cluster's structures on the learned potential PET-MAD-S v1.6.0 (76 atoms): 475 s on 8 vCPUs (AMD EPYC).", "search for a cluster's structures on the learned potential PET-OMat-S v1.0.0 (76 atoms): 452 s on 8 vCPUs (Intel Xeon).", "r²SCAN+rVV10 points of a first look at a cluster, in the DFT code, 10 runs (76 atoms): 59 to 162 s each on 8 vCPUs (AMD EPYC, Intel Xeon).", "r²SCAN+rVV10 points of a first look at a cluster (first steps chosen on PET-MAD-S v1.6.0, corrected to them), in the DFT code, 9 runs (76 atoms): 64 to 253 s each on 8 vCPUs (AMD EPYC, Intel Xeon).", "r²SCAN+rVV10 points of a first look at a cluster (first steps chosen on PET-OMat-S v1.0.0, corrected to them), in the DFT code, 11 runs (76 atoms): 66 to 353 s each on 8 vCPUs (AMD EPYC, Intel Xeon).", "r²SCAN+rVV10 points that relax a cluster (first steps chosen on PET-OMat-S v1.0.0, corrected to them), in the DFT code, 6 runs (76 atoms): 39 to 346 s each on 8 vCPUs (AMD EPYC, Intel Xeon).", "r²SCAN+rVV10 points that relax a cluster (first steps chosen on PET-MAD-S v1.6.0, corrected to them), in the DFT code (76 atoms): 303 s on 8 vCPUs (Intel Xeon).", "r²SCAN+rVV10 points that relax a cluster, in the DFT code, 2 runs (76 atoms): 109 to 1,038 s each on 8 vCPUs (AMD EPYC, Intel Xeon).", "r²SCAN+rVV10 points that relax a cluster, with the search for lower states (first steps chosen on PET-OMat-S v1.0.0, corrected to them), in the DFT code, 4 runs (76 atoms): 324 to 2,201 s each on 16 vCPUs (AMD EPYC, AMD EPYC 9755, Intel Xeon).", "r²SCAN+rVV10 points that relax a cluster, with the search for lower states, in the DFT code (76 atoms): 595 s on 16 vCPUs (AMD EPYC).", "search for a cluster's structures at the lone adatom's depth, on the learned potential PET-MAD-S v1.6.0, 4 runs (76 atoms): 111 to 139 s each on 16 vCPUs (AMD EPYC, Intel Xeon).", "search for a cluster's structures at the lone adatom's depth, on the learned potential PET-OMat-S v1.0.0, 4 runs (76 atoms): 72 to 117 s each on 16 vCPUs (AMD EPYC, Intel Xeon).", "r²SCAN+rVV10 points of a first look at a cluster (first steps chosen on PET-MAD-S v1.6.0, corrected to them), in the DFT code, 7 runs (76 atoms): 18 to 32 s each on one H100.", "r²SCAN+rVV10 points of a first look at a cluster (first steps chosen on PET-OMat-S v1.0.0, corrected to them), in the DFT code, 8 runs (76 atoms): 17 to 25 s each on one H100.", "r²SCAN+rVV10 points that relax a cluster (first steps chosen on PET-OMat-S v1.0.0, corrected to them), in the DFT code, 4 runs (76 atoms): 17 to 31 s each on one H100.", "r²SCAN+rVV10 points that relax a cluster (first steps chosen on PET-MAD-S v1.6.0, corrected to them), in the DFT code, 3 runs (76 atoms): 36 to 38 s each on one H100.", "r²SCAN+rVV10 points that relax a cluster, with the search for lower states (first steps chosen on PET-OMat-S v1.0.0, corrected to them), in the DFT code, 3 runs (76 atoms): 35 to 65 s each on one H100.", "r²SCAN+rVV10 points that relax a cluster, with the search for lower states (first steps chosen on PET-MAD-S v1.6.0, corrected to them), in the DFT code, 2 runs (76 atoms): 53 to 68 s each on one H100.", "PBEsol points that relax a cluster, with the search for lower states (first steps chosen on PET-OMat-S v1.0.0, corrected to them), in the DFT code (76 atoms): 37 s on one H100.", "rev-vdW-DF2 points that relax a cluster, with the search for lower states (first steps chosen on PET-OMat-S v1.0.0, corrected to them), in the DFT code (76 atoms): 45 s on one H100.", "HSE06+D3(BJ) single point of a cluster on its slab, with the search for lower states, in the DFT code, 2 runs (76 atoms): 56 to 194 s each on one H100.", "r²SCAN+rVV10 single points of a cluster lifted off its slab, with the search for lower states, in the DFT code, 2 runs (4 atoms): 42 to 50 s each on one H100.", "PBEsol points that relax a cluster, with the search for lower states (first steps chosen on PET-MAD-S v1.6.0, corrected to them), in the DFT code (76 atoms): 64 s on one H100.", "rev-vdW-DF2 points that relax a cluster, with the search for lower states (first steps chosen on PET-MAD-S v1.6.0, corrected to them), in the DFT code (76 atoms): 74 s on one H100.", "rev-vdW-DF2 points that relax a cluster, with the search for lower states, in the DFT code (76 atoms): 61 s on one H100.", "r²SCAN+rVV10 points that relax a cluster, with the search for lower states, in the DFT code (76 atoms): 45 s on one H100."]}